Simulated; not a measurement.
{"series": "Adsorption of the carboxylic acids, RCOOH, on a free monolayer of MoS₂", "what_changes": "the group R", "about": "These values are gathered from the members' own records, and the series may have further members that aren't given here. A pair of members is compared in the methods that have both. The methods disagree on it if two put it in opposite orders, each by more than any stated margin, and it's otherwise too close to tell if one is within that margin. Signs are counted likewise. A percentage is null where the mean size is within the margin. Agreement between methods doesn't show that they're right.", "quantities": [{"quantity": "adsorption energy, in eV", "methods_and_checks": ["Plane-wave PAW DFT, with one adsorbate in a periodic slab's cell. A learned potential proposed the poses, r²SCAN+rVV10 relaxed the best, and the other functionals took its lowest structure, which they relaxed again on metals and left as it was elsewhere, so another form may be lower in them. Each value is for the lowest structure found in which the adsorbate stays whole, counted from the clean slab and the free adsorbate, and is negative for binding. A member that reacted in every start, or in effect in its lowest structure, is missing. Reactions weren't searched for and no barrier was calculated, so a member with no remark on a lower product may be only metastable too. Members can also differ in their cell, as each one's coverage shows, and unlike surfaces in their slab's thickness and in how fully they're ended."], "members": [{"member": "HCOOH", "note": "0.7 per nm²; hydrogen-bonded; its class is unchecked against measurements", "r²SCAN+rVV10": -0.24, "rev-vdW-DF2": -0.22, "RPBE-D3": -0.23, "HSE06-D3": -0.29, "ωB97M-V": -0.25}, {"member": "AcOH", "note": "0.7 per nm²; no bond to the surface; its class is unchecked against measurements", "r²SCAN+rVV10": -0.31, "rev-vdW-DF2": -0.29, "RPBE-D3": -0.29, "HSE06-D3": -0.38, "ωB97M-V": -0.35}, {"member": "EtCOOH", "note": "0.7 per nm²; no bond to the surface; its class is unchecked against measurements", "r²SCAN+rVV10": -0.38, "rev-vdW-DF2": -0.36, "RPBE-D3": -0.39, "HSE06-D3": -0.48, "ωB97M-V": -0.45}, {"member": "CF3COOH", "note": "0.7 per nm²; no bond to the surface; its class is unchecked against measurements", "r²SCAN+rVV10": -0.36, "rev-vdW-DF2": -0.31, "RPBE-D3": -0.29, "HSE06-D3": -0.39, "ωB97M-V": -0.4}], "agreement": {"margin": 0.05, "all methods": {"on_each_member's_sign": {"agree": 4, "disagree": 0}, "on_each_pair's_order": {"agree": 4, "disagree": 0, "too_close_to_tell": 2}}, "rev-vdW-DF2 against r²SCAN+rVV10": {"on_each_member's_sign": {"agree": 4, "disagree": 0}, "on_each_pair's_order": {"agree": 4, "disagree": 0, "too_close_to_tell": 2}, "mean_difference": 0.0275, "mean_absolute_difference_as_percent_of_the_mean_size": 8.5, "mean_absolute_difference_in_changes_between_members_as_percent_of_their_mean_size": 19.1}, "RPBE-D3 against r²SCAN+rVV10": {"on_each_member's_sign": {"agree": 4, "disagree": 0}, "on_each_pair's_order": {"agree": 4, "disagree": 0, "too_close_to_tell": 2}, "mean_difference": 0.0225, "mean_absolute_difference_as_percent_of_the_mean_size": 8.5, "mean_absolute_difference_in_changes_between_members_as_percent_of_their_mean_size": 53.2}, "HSE06-D3 against r²SCAN+rVV10": {"on_each_member's_sign": {"agree": 4, "disagree": 0}, "on_each_pair's_order": {"agree": 4, "disagree": 0, "too_close_to_tell": 2}, "mean_difference": -0.0625, "mean_absolute_difference_as_percent_of_the_mean_size": 19.4, "mean_absolute_difference_in_changes_between_members_as_percent_of_their_mean_size": 48.9}, "ωB97M-V against r²SCAN+rVV10": {"on_each_member's_sign": {"agree": 4, "disagree": 0}, "on_each_pair's_order": {"agree": 4, "disagree": 0, "too_close_to_tell": 2}, "mean_difference": -0.04, "mean_absolute_difference_as_percent_of_the_mean_size": 12.4, "mean_absolute_difference_in_changes_between_members_as_percent_of_their_mean_size": 38.3}}}]}